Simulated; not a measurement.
{"material": "amorphous Si₉₂Al₈ oxynitride with 33% N", "family": "silicate, aluminate and oxynitride glasses", "design": {"Al": 8, "Mg": 0, "Sr": 0, "La": 0, "Y": 0, "Sc": 0, "Ta": 0, "Ti": 0, "nitrogen": 33}, "nominal_atomic_percent": {"Si": 34.3, "Al": 2.98, "O": 42.02, "N": 20.7}, "method": "One small cell of this glass, which a learned potential quenched from the melt. r²SCAN in the DFT code relaxed the atoms without spin, in a cell whose volume the potential had set, and HSE06 was run on the result. A gap lies between a cell's highest filled and lowest empty levels at Γ, so tail and defect states count. The formation energy is from the elements' crystals and O₂ and N₂ molecules, with no correction. The quench is many orders of magnitude faster than any real melt's, and the glass has no hydrogen or pores, so a deposited film may be denser or lighter. This composition may crystallise, unmix or lose nitrogen when it is really melted.", "check_against_measurements": "None of these values has been checked against measurements.", "atoms_in_the_cell": {"Al": 3, "N": 17, "O": 33, "Si": 27}, "shows_crystalline_order": false, "formation_energy_ev_per_atom": -2.191, "r2scan_gap_ev": 3.612, "hse06_gap_ev": 4.555, "relaxation": {"converged": true, "steps": 7, "energy_change_ev": -0.093, "largest_force_left_ev_per_angstrom": 0.017}, "structure_from_the_learned_potential": {"cubic_cell_side_angstrom": 10.08, "positions_angstrom": {"Al": [[4.739, 5.17, 5.651], [5.175, 8.711, 2.436], [8.361, 9.291, 8.436]], "N": [[9.718, 8.007, 8.813], [7.178, 8.175, 7.318], [8.375, 5.723, 7.966], [1.237, 9.559, 3.198], [9.99, 0.346, 8.117], [2.221, 8.702, 7.667], [0.998, 4.325, 1.548], [6.702, 9.794, 2.62], [4.909, 5.687, 3.967], [3.924, 8.394, 3.921], [2.791, 2.172, 0.75], [3.754, 9.859, 1.896], [2.442, 1.501, 7.37], [8.27, 4.129, 0.273], [3.866, 3.744, 8.472], [8.692, 1.196, 4.154], [1.516, 9.568, 0.273]], "O": [[3.938, 3.414, 5.627], [7.11, 3.231, 8.284], [0.41, 2.901, 9.041], [4.628, 9.417, 6.962], [3.624, 6.486, 8.366], [2.474, 6.155, 3.07], [3.856, 0.242, 9.254], [0.381, 5.467, 9.511], [7.071, 0.508, 7.66], [3.174, 3.222, 3.155], [1.087, 6.316, 7.241], [5.575, 2.666, 0.359], [6.472, 9.891, 5.224], [8.827, 3.992, 4.565], [0.646, 7.287, 1.554], [7.604, 6.032, 3.198], [7.622, 9.64, 10.009], [9.343, 9.881, 1.89], [8.429, 6.522, 5.52], [7.361, 2.419, 5.918], [5.105, 1.864, 7.133], [6.284, 4.269, 2.122], [6.006, 5.42, 9.221], [0.799, 2.024, 2.748], [5.619, 7.101, 1.857], [10.059, 2.46, 6.378], [5.666, 1.965, 3.923], [3.279, 6.44, 5.812], [6.095, 5.653, 6.57], [3.899, 4.779, 0.547], [0.068, 5.938, 3.642], [3.267, 0.958, 4.42], [7.751, 1.838, 1.48]], "Si": [[3.604, 6.772, 4.044], [6.98, 3.229, 1.095], [6.68, 2.064, 7.315], [6.229, 9.407, 6.729], [0.861, 9.154, 8.735], [1.954, 2.967, 2.062], [4.383, 5.277, 9.12], [6.869, 0.744, 3.972], [3.698, 2.664, 7.197], [10.052, 0.713, 3.199], [10.043, 4.067, 0.085], [8.85, 2.54, 5.277], [0.651, 1.813, 7.771], [3.321, 10.019, 7.733], [2.984, 9.717, 3.43], [7.454, 4.695, 8.933], [4.091, 2.344, 4.178], [7.425, 6.584, 6.805], [1.04, 5.891, 2.374], [2.992, 0.416, 0.548], [8.72, 5.589, 4.252], [9.911, 6.416, 8.345], [2.537, 7.041, 7.258], [7.71, 0.192, 1.355], [4.03, 3.17, 0.099], [6.063, 5.791, 2.725], [0.749, 8.894, 1.647]]}}, "structure_relaxed_by_dft": {"cubic_cell_side_angstrom": 10.08, "positions_angstrom": {"Al": [[4.736, 5.175, 5.651], [5.176, 8.702, 2.421], [8.362, 9.28, 8.454]], "N": [[9.719, 7.999, 8.83], [7.179, 8.177, 7.315], [8.38, 5.728, 7.957], [1.254, 9.552, 3.189], [9.992, 0.353, 8.134], [2.22, 8.696, 7.686], [0.994, 4.325, 1.554], [6.698, 9.805, 2.621], [4.908, 5.697, 3.971], [3.941, 8.395, 3.916], [2.796, 2.177, 0.731], [3.779, 9.884, 1.902], [2.452, 1.497, 7.389], [8.268, 4.118, 0.251], [3.899, 3.736, 8.458], [8.7, 1.209, 4.147], [1.521, 9.563, 0.276]], "O": [[3.928, 3.415, 5.627], [7.065, 3.27, 8.251], [0.44, 2.903, 9.052], [4.629, 9.408, 6.966], [3.62, 6.473, 8.366], [2.46, 6.194, 3.072], [3.863, 0.222, 9.268], [0.397, 5.472, 9.514], [7.062, 0.529, 7.687], [3.181, 3.216, 3.144], [1.084, 6.315, 7.245], [5.581, 2.649, 0.328], [6.475, 9.909, 5.242], [8.812, 3.991, 4.566], [0.621, 7.28, 1.561], [7.59, 6.014, 3.186], [7.619, 9.619, 10.031], [9.353, 9.886, 1.894], [8.393, 6.526, 5.515], [7.372, 2.423, 5.916], [5.104, 1.849, 7.092], [6.261, 4.259, 2.092], [6.011, 5.437, 9.252], [0.814, 2.01, 2.74], [5.613, 7.088, 1.851], [10.053, 2.468, 6.392], [5.651, 1.966, 3.919], [3.288, 6.445, 5.812], [6.075, 5.65, 6.585], [3.915, 4.772, 0.531], [0.062, 5.939, 3.666], [3.249, 0.96, 4.422], [7.758, 1.848, 1.475]], "Si": [[3.601, 6.783, 4.052], [6.973, 3.222, 1.074], [6.679, 2.074, 7.312], [6.24, 9.423, 6.755], [0.853, 9.15, 8.739], [1.958, 2.964, 2.052], [4.396, 5.276, 9.11], [6.873, 0.74, 3.981], [3.707, 2.657, 7.193], [10.063, 0.7, 3.19], [10.05, 4.07, 0.072], [8.856, 2.549, 5.28], [0.653, 1.813, 7.778], [3.333, 10.001, 7.746], [2.997, 9.717, 3.422], [7.451, 4.712, 8.925], [4.079, 2.335, 4.181], [7.41, 6.581, 6.809], [1.029, 5.9, 2.389], [2.994, 0.411, 0.556], [8.702, 5.586, 4.251], [9.909, 6.418, 8.35], [2.531, 7.038, 7.263], [7.708, 0.199, 1.364], [4.04, 3.171, 0.079], [6.054, 5.779, 2.707], [0.755, 8.884, 1.641]]}}, "run_times": ["a learned potential's quench at 7 K/ps in LAMMPS, 4 melts to a run, 4 runs (397 to 400 atoms): 4,204 to 4,973 s each on 4 vCPUs (AMD EPYC).", "a learned potential's quench of 6 small cells in LAMMPS (78 atoms): 203 s on 4 vCPUs (AMD EPYC).", "r²SCAN relaxation, 6 runs (78 to 80 atoms): 21 to 48 s each on 16 vCPUs (Intel Xeon).", "r²SCAN single point, 6 runs (78 to 80 atoms): 9 to 20 s each on 16 vCPUs (Intel Xeon).", "HSE06 single point, 6 runs (78 to 80 atoms): 22 to 32 s each on 16 vCPUs (Intel Xeon)."]}